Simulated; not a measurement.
{"formula": "FrY5Te8", "space_group": "C2/m", "property": "electric field gradients and quadrupole couplings", "method": {"name": "r²SCAN+rVV10", "program": "dft", "known_error": "In our tests on 74 crystals, 83 quadrupole couplings of various elements lay typically 10% from the measured ones, and within 25% four times in five, though small ones can be far off."}, "notes": ["The gradients are for atoms at rest. Vzz is the tensor's principal value of largest size. A site's number counts its element's sites in the structure's order.", "Spin–orbit coupling is left out, which can move the gradients at and beside Te. In our tests it moved some heavy elements' by next to nothing, and Bi's in Bi₂Se₃ by over half.", "We haven't compared a gradient at Fr with measurement, so the known error doesn't cover it.", "The remaining notes are on the crystal's structure and ground state.", "Nearly all the compounds of Fr from which the hull is built are copies of like elements' compounds, so a missing competing phase is likelier than usual.", "The gap in r²SCAN+rVV10 is typically 20 to 30% too narrow, by our tests.", "With spin–orbit coupling a gap in r²SCAN+rVV10 is usually too narrow, so it needn't be nearer the real one than the gap without."], "caution": "Some of these results are doubtful; see the notes after them.", "values": {"sites": {"Fr": {"Vzz_1e21_V_per_m2": 15.0, "asymmetry": 0.55, "Vzz_axis": "along b"}, "Y1": {"Vzz_1e21_V_per_m2": -1.72, "asymmetry": 0.78}, "Y2": {"Vzz_1e21_V_per_m2": -0.52, "asymmetry": 0.79}, "Y3": {"Vzz_1e21_V_per_m2": -1.34, "asymmetry": 0.12}, "Te1": {"Vzz_1e21_V_per_m2": -5.19, "asymmetry": 0.73}, "Te2": {"Vzz_1e21_V_per_m2": -7.76, "asymmetry": 0.97}, "Te3": {"Vzz_1e21_V_per_m2": 2.82, "asymmetry": 0.11}, "Te4": {"Vzz_1e21_V_per_m2": 3.44, "asymmetry": 0.38}}}, "structure": {"cell": {"a": 22.452, "b": 4.38, "c": 10.753, "beta": 103.56}, "sites": [["Fr", "2a", 0, 0, 0], ["Y", "2d", 0, 0.5, 0.5], ["Y", "4i", 0.1561, 0, 0.4692], ["Y", "4i", 0.2037, 0, 0.8459], ["Te", "4i", 0.0752, 0, 0.6637], ["Te", "4i", 0.2661, 0, 0.3444], ["Te", "4i", 0.3354, 0, -0.0022], ["Te", "4i", 0.4158, 0, 0.6886]], "relaxed_in": "r²SCAN+rVV10", "starting_structure": "a guess, made by putting other elements into another crystal's structure, with its cell estimated from like compounds, by learned potentials and a fit to DFT's volumes"}, "ground_state": {"method": "r²SCAN+rVV10", "program": "dft", "energy_above_hull_meV_per_atom": 3, "magnetic_order": "none"}, "notes_on_the_results": {"notes": ["Where the asymmetry is near 1, Vzz's sign and axis say little."]}, "run_times": {"this_property": ["r²SCAN+rVV10 single point with electric field gradients (14 atoms, 96 k-points): 39 s on 16 vCPUs (Intel Xeon)."]}}